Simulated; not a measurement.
{"subject": "a clean grain boundary", "material": "Si (diamond)", "boundary": "Σ3 (33-1)/(1 1 13)[1-10] asymmetric tilt boundary", "method": "Plane-wave PAW DFT in our DFT code, at 0 K, without vibrations or spin–orbit coupling. The cell is a periodic bicrystal of 412 atoms, with two equivalent boundaries about 22 Å apart. r²SCAN relaxed its atoms (to 0.01 eV/Å, from a shaken start in place of the program's test for saddles) and its third vector, with the other two held at r²SCAN's bulk lattice. The boundary's energy is the bicrystal's excess over the perfect crystal, on the same k-points in the plane. The work of separation is the energy to part one boundary into two faces in the same repeat, so it has no plastic work and no larger reconstruction. The faces are as the cut leaves them, and may keep part of the boundary. r²SCAN relaxed the faces on a coarser mesh, and their energy is on the bicrystal's. The values in HSE06 and PBEsol are single points on r²SCAN's structures, scaled evenly to each method's own bulk volume. The bicrystal's mesh has 3 k-points, a Gaussian smearing of 0.01 eV is extrapolated to none, and the smooth cutoff's middle is 450 eV in r²SCAN, 300 eV in HSE06 and 450 eV in PBEsol. The search for lower electronic states was on for these energies.", "search": "Potentials only proposed the structures. 2,475 trials, many with annealing, varied the grains' slide and the boundary's number of atoms, in one coincidence cell alone. Most ran on Tersoff's and Kumagai's potentials for silicon, scaled to this lattice, and the learned potential PET-MAD ranked the best. The first two searches, which were independent, ended on the same energy. This form came instead from the lowest of those, by doubling its repeat and pairing its threefold atoms. r²SCAN relaxed 4 candidates, and this is the lowest that ended soundly, or the simplest within 0.003 J/m² plus 0.7% of it. The cut is the weakest that the potential found among 150 flat and wavy ones, with the two weakest compared in r²SCAN.", "lab_check": "Our energies of semiconductors' boundaries have no lab check, as we found no usable measurement in Si or Ge.", "our_tests": "These are of samples from all our crystals. Of 62 boundaries searched again, about three times as long and from other seeds, 4 fell by 3 to 5% in energy and no other by over 1%. In 30, grains 1.7 times as thick changed the energy by 1.3% on average (at most 6.5%), and the excess volume by 0.03 Å (10% of its mean). Relaxing 13 again, with no symmetry and the program's own tolerances and test for saddles, left 12 within 0.5%, while one grain of the other transformed. On six, VASP's r²SCAN was within 3% of our DFT code's in the work of separation, and in the energy within 4%, or 0.003 J/m² for a twin of 0.02.", "doubts": ["Its work of separation is an upper bound, as a larger repeat or a further search may find a weaker cut.", "Some of these results are doubtful; see the notes after them."], "geometry": {"disorientation_deg": 60, "lower_grain's_directions": {"x": "[1-10]", "y": "[-1-1-6]"}, "r²SCAN_lattice_constants_A": [5.444, 5.444, 5.444], "in_series": ["the misorientation of the (111) twin, on other planes through [1-10], at 48.5° (the plane's inclination to (111))"]}, "boundary_energy_J_m2": {"r²SCAN": 0.588, "HSE06": 0.6, "PBEsol": 0.468}, "work_of_separation_J_m2": {"r²SCAN": 2.58, "HSE06": 2.56, "PBEsol": 2.46}, "agreement": "The methods agree on the sign of the boundary's energy, and span 22% of r²SCAN's value. The methods agree on the sign of the work of separation, and span 5% of r²SCAN's value.", "r²SCAN_plain_faces": {"about": "r²SCAN relaxed the perfect crystal's slab, 14 Å thick or more and in its smallest repeat, at the flat cut on this plane that the potential found weakest. Where the grains' planes differ, it's the mean of their two slabs. They weren't rebuilt, and here lie well above the faces that the boundary's own cut leaves. The work to those faces is the work of that cleaving less the boundary's energy.", "work_of_cleaving_the_perfect_crystal_J_m2": 3.59, "work_of_separation_to_those_faces_J_m2": 3.01}, "r²SCAN_form": {"about": "A bond joins atoms within 2.95 Å. An atom is disturbed if its nearest shells, of twelve or more atoms, lie, as a root mean square, over a tenth of the shortest bond from their places in either grain. A hole's radius is the distance from its middle to the nearest nucleus. Counts are for one boundary.", "excess_volume_A3_per_A2": 0.08, "repeat_in_coincidence_cells": 2, "repeat's_area_A2": 193.8, "the_boundary's_plane_is": "no mirror or glide plane", "disturbed_atoms_per_nm2": 35.1, "net_bonds_missing_per_nm2": -3.1, "bonds_cut_in_separation_per_nm2": 11.4, "shortest_distances_A": {"bicrystal": {"Si–Si": 2.3}, "bulk": {"Si–Si": 2.36}}, "roomiest_hole's_radius_A": {"bicrystal": 2.94, "bulk": 2.36}}, "r²SCAN_sites": {"about": "The 12 most disturbed of the boundary's unlike sites, and then the bulk's.", "columns": ["element", "height_over_the_boundary_A", "in_each_repeat", "bonds", "shortest_bond_A", "mean_bond_A", "voronoi_volume_A3"], "rows": [["Si", 1.33, 1, 4, 2.38, 2.41, 22.3], ["Si", 1.33, 1, 4, 2.38, 2.41, 22.3], ["Si", 2.58, 1, 4, 2.38, 2.41, 22.3], ["Si", 2.58, 1, 4, 2.38, 2.41, 22.3], ["Si", -1.11, 1, 4, 2.36, 2.38, 21.3], ["Si", 0.14, 1, 4, 2.38, 2.39, 21.3], ["Si", -1.25, 1, 4, 2.36, 2.36, 20.2], ["Si", 0.01, 1, 4, 2.35, 2.37, 20.2], ["Si", 0.52, 1, 4, 2.31, 2.34, 20.1], ["Si", -0.75, 1, 4, 2.31, 2.33, 20.0], ["Si", 0.47, 1, 4, 2.3, 2.34, 19.8], ["Si", -0.75, 1, 4, 2.31, 2.34, 20.0], ["Si", "bulk", null, 4, 2.36, 2.36, 20.2]]}, "band_edges_eV": "None are given. The boundary has a row of atoms with five bonds, whose band may cross the Fermi level between the sampled k-points.", "r²SCAN_other_forms": [{"repeat_in_coincidence_cells": 1, "boundary_energy_J_m2": 0.806, "excess_volume_A3_per_A2": 0.11}, {"repeat_in_coincidence_cells": 1, "boundary_energy_J_m2": 0.839, "excess_volume_A3_per_A2": 0.24}], "r²SCAN_structure": {"about": "The relaxed bicrystal, in Cartesian Å. One boundary lies at z = 21.52, and the other at about 1.", "cell": [[7.699, 0.0, 0.0], [1.925, 25.17, 0.0], [0.0, 8.717, 43.039]], "atoms": ["Si 0.96 4.34 0.01", "Si 4.81 4.35 0.07", "Si 2.94 12.85 0.13", "Si 6.68 12.85 0.13", "Si 8.66 14.15 0.39", "Si 4.81 14.24 0.53", "Si 2.89 21.99 1.00", "Si 6.74 21.98 1.01", "Si 0.96 6.37 1.12", "Si 4.81 6.39 1.14", "Si 2.88 18.05 1.29", "Si 6.74 18.04 1.29", "Si 2.94 1.35 1.39", "Si 6.69 1.35 1.39", "Si 0.96 9.85 1.55", "Si 4.81 9.83 1.57", "Si 0.96 2.65 1.65", "Si 2.90 11.17 1.78", "Si 6.73 11.17 1.78", "Si 4.81 2.73 1.78", "Si 2.88 20.09 2.37", "Si 6.74 20.07 2.38", "Si 8.66 15.05 2.63", "Si 2.88 6.78 2.68", "Si 6.74 6.78 2.68", "Si 4.81 15.11 2.71", "Si 2.89 23.54 2.80", "Si 6.74 23.52 2.82", "Si 2.87 16.41 2.98", "Si 6.76 16.40 2.98", "Si 4.82 24.85 3.03", "Si 8.65 24.85 3.04", "Si 0.96 8.25 3.27", "Si 4.81 8.24 3.28", "Si 0.96 3.66 3.85", "Si 4.81 20.47 3.92", "Si 8.66 20.47 3.93", "Si 4.81 3.72 3.94", "Si 2.89 12.07 3.98", "Si 6.74 12.07 3.98", "Si 2.87 5.02 4.24", "Si 6.76 5.02 4.24", "Si 0.96 13.38 4.28", "Si 4.81 13.39 4.30", "Si 2.89 21.94 4.52", "Si 6.74 21.93 4.53", "Si 6.75 17.39 5.15", "Si 2.88 17.39 5.16", "Si 4.81 25.81 5.21", "Si 8.66 25.80 5.21", "Si 0.96 9.10 5.42", "Si 4.81 9.10 5.43", "Si 4.81 18.71 5.48", "Si 8.66 18.73 5.50", "Si 0.96 1.96 5.50", "Si 4.81 1.97 5.52", "Si 2.89 10.41 5.64", "Si 6.74 10.41 5.64", "Si 2.88 5.92 6.44", "Si 6.75 5.92 6.44", "Si 8.66 14.32 6.46", "Si 4.81 14.32 6.47", "Si 2.89 22.82 6.66", "Si 6.74 22.82 6.66", "Si 6.74 15.66 6.76", "Si 2.89 15.66 6.76", "Si 4.81 7.23 6.83", "Si 0.96 7.24 6.84", "Si 4.81 24.13 6.87", "Si 8.66 24.13 6.88", "Si 4.81 19.63 7.68", "Si 8.66 19.63 7.69", "Si 0.96 2.86 7.71", "Si 4.81 2.86 7.72", "Si 2.89 11.29 7.81", "Si 6.74 11.29 7.81", "Si 2.89 4.19 8.03", "Si 6.74 4.19 8.03", "Si 2.89 20.94 8.07", "Si 6.73 20.94 8.07", "Si 0.96 12.61 8.09", "Si 4.81 12.61 8.09", "Si 6.74 16.56 8.96", "Si 2.89 16.56 8.96", "Si 4.81 8.13 9.01", "Si 0.96 8.14 9.02", "Si 4.81 24.99 9.05", "Si 8.66 24.99 9.05", "Si 4.81 17.89 9.27", "Si 8.66 17.89 9.27", "Si 2.89 9.47 9.31", "Si 6.74 9.47 9.31", "Si 2.89 26.31 9.33", "Si 6.74 26.31 9.34", "Si 2.89 5.08 10.22", "Si 6.74 5.08 10.23", "Si 2.89 21.83 10.25", "Si 6.74 21.83 10.25", "Si 0.96 13.49 10.27", "Si 4.81 13.49 10.27", "Si 4.81 23.16 10.54", "Si 8.66 23.16 10.54", "Si 2.89 14.82 10.56", "Si 6.74 14.82 10.56", "Si 0.96 6.40 10.59", "Si 4.81 6.39 10.59", "Si 4.81 18.78 11.47", "Si 8.66 18.78 11.47", "Si 6.74 10.35 11.50", "Si 2.89 10.35 11.50", "Si 2.89 27.19 11.51", "Si 6.74 27.18 11.52", "Si 4.81 11.68 11.79", "Si 0.96 11.68 11.79", "Si 2.89 3.34 11.80", "Si 6.74 3.34 11.81", "Si 2.89 20.09 11.83", "Si 6.74 20.09 11.83", "Si 4.81 24.03 12.72", "Si 8.66 24.03 12.73", "Si 2.89 15.70 12.74", "Si 6.74 15.70 12.74", "Si 0.96 7.28 12.78", "Si 4.81 7.28 12.79", "Si 2.89 25.35 13.00", "Si 6.74 25.35 13.01", "Si 8.66 17.03 13.04", "Si 4.81 17.04 13.04", "Si 6.74 8.61 13.10", "Si 2.89 8.61 13.10", "Si 4.81 12.56 13.96", "Si 0.96 12.56 13.97", "Si 2.89 4.23 13.98", "Si 6.73 4.23 13.99", "Si 2.89 20.98 14.03", "Si 6.74 20.98 14.03", "Si 2.89 13.88 14.25", "Si 6.74 13.88 14.25", "Si 4.81 22.31 14.33", "Si 8.66 22.31 14.35", "Si 0.96 5.54 14.37", "Si 4.81 5.54 14.38", "Si 2.89 26.21 15.18", "Si 6.74 26.21 15.18", "Si 8.66 17.93 15.22", "Si 4.81 17.94 15.22", "Si 6.74 9.51 15.29", "Si 2.89 9.51 15.29", "Si 4.81 27.53 15.39", "Si 8.66 27.52 15.40", "Si 4.81 10.85 15.58", "Si 0.96 10.85 15.59", "Si 2.88 19.25 15.62", "Si 6.75 19.25 15.62", "Si 6.74 14.76 16.41", "Si 2.89 14.76 16.41", "Si 4.81 23.20 16.53", "Si 8.66 23.21 16.55", "Si 0.96 6.44 16.55", "Si 4.81 6.46 16.57", "Si 4.81 16.07 16.63", "Si 8.66 16.07 16.64", "Si 2.89 24.54 16.84", "Si 6.74 24.54 16.84", "Si 6.75 7.78 16.90", "Si 2.88 7.78 16.90", "Si 4.81 28.41 17.52", "Si 8.66 28.40 17.54", "Si 4.81 11.78 17.76", "Si 0.96 11.79 17.77", "Si 2.87 20.15 17.82", "Si 6.75 20.15 17.82", "Si 6.74 13.10 18.08", "Si 2.89 13.10 18.08", "Si 4.81 21.45 18.12", "Si 0.96 4.70 18.13", "Si 4.81 4.70 18.13", "Si 8.66 21.51 18.20", "Si 4.81 16.93 18.77", "Si 8.66 16.92 18.79", "Si 2.90 25.49 19.02", "Si 6.73 25.49 19.02", "Si 2.87 8.77 19.07", "Si 6.76 8.76 19.07", "Si 4.81 26.82 19.24", "Si 8.66 26.80 19.25", "Si 4.81 10.06 19.34", "Si 2.88 18.39 19.38", "Si 6.74 18.39 19.38", "Si 0.96 10.12 19.43", "Si 2.88 5.10 19.68", "Si 6.74 5.08 19.69", "Si 4.81 22.44 20.27", "Si 2.89 14.00 20.28", "Si 6.73 14.00 20.28", "Si 8.66 22.53 20.41", "Si 4.81 15.34 20.49", "Si 0.96 15.32 20.51", "Si 2.94 23.82 20.67", "Si 6.69 23.82 20.67", "Si 2.88 7.13 20.77", "Si 6.74 7.12 20.77", "Si 4.81 18.78 20.92", "Si 8.66 18.80 20.94", "Si 4.81 28.36 21.04", "Si 8.66 28.35 21.06", "Si 4.81 10.93 21.53", "Si 0.96 11.02 21.66", "Si 2.94 12.32 21.92", "Si 6.68 12.32 21.92", "Si 4.81 20.82 21.99", "Si 8.66 20.83 22.04", "Si 4.81 7.16 22.09", "Si 0.96 7.18 22.10", "Si 4.81 16.88 22.29", "Si 0.96 16.88 22.30", "Si 6.73 28.42 22.39", "Si 2.90 28.43 22.39", "Si 3.57 24.56 22.85", "Si 6.05 24.56 22.85", "Si 4.81 9.22 23.18", "Si 0.96 9.24 23.23", "Si 2.90 20.85 23.34", "Si 6.72 20.85 23.34", "Si 4.81 5.31 23.55", "Si 0.96 5.32 23.56", "Si 2.90 16.94 23.64", "Si 6.73 16.94 23.64", "Si 2.94 26.61 23.90", "Si 6.68 26.61 23.90", "Si 3.58 13.07 24.10", "Si 6.05 13.07 24.10", "Si 2.95 22.90 24.44", "Si 6.67 22.90 24.44", "Si 2.90 9.33 24.54", "Si 6.72 9.33 24.54", "Si 2.89 19.00 24.80", "Si 6.73 19.00 24.80", "Si 6.73 5.46 24.90", "Si 2.89 5.47 24.91", "Si 2.94 15.12 25.14", "Si 6.68 15.12 25.14", "Si 8.66 26.73 25.22", "Si 4.81 26.83 25.32", "Si 2.95 11.39 25.66", "Si 6.67 11.39 25.66", "Si 8.66 23.05 25.71", "Si 4.81 22.98 25.86", "Si 6.73 7.52 26.06", "Si 2.89 7.53 26.06", "Si 8.66 19.15 26.14", "Si 4.81 19.15 26.17", "Si 8.66 28.81 26.40", "Si 0.96 15.25 26.46", "Si 4.81 28.88 26.47", "Si 4.81 15.34 26.57", "Si 8.66 25.07 26.89", "Si 4.81 25.07 26.91", "Si 0.96 11.56 26.93", "Si 4.81 11.47 27.08", "Si 8.66 21.24 27.25", "Si 4.81 21.19 27.35", "Si 0.96 7.68 27.40", "Si 4.81 7.66 27.41", "Si 0.96 17.33 27.65", "Si 4.81 17.39 27.72", "Si 2.87 29.00 27.79", "Si 6.75 29.00 27.80", "Si 0.96 13.57 28.12", "Si 4.81 13.57 28.14", "Si 6.74 25.21 28.25", "Si 2.88 25.21 28.25", "Si 0.96 9.76 28.50", "Si 4.81 9.70 28.60", "Si 6.76 21.36 28.65", "Si 2.86 21.36 28.65", "Si 0.95 5.90 28.95", "Si 4.82 5.89 28.95", "Si 6.76 17.51 29.04", "Si 2.87 17.51 29.04", "Si 2.89 27.26 29.38", "Si 6.74 27.26 29.39", "Si 2.88 13.72 29.48", "Si 6.74 13.72 29.48", "Si 6.74 23.42 29.79", "Si 2.88 23.43 29.79", "Si 2.87 9.88 29.90", "Si 6.76 9.88 29.90", "Si 2.87 19.58 30.19", "Si 6.76 19.58 30.19", "Si 4.81 31.20 30.30", "Si 8.66 31.22 30.31", "Si 2.89 15.77 30.63", "Si 6.74 15.77 30.63", "Si 8.66 27.41 30.73", "Si 4.81 27.40 30.74", "Si 2.89 11.95 31.04", "Si 6.74 11.95 31.04", "Si 4.81 23.57 31.14", "Si 8.66 23.57 31.15", "Si 2.88 8.10 31.45", "Si 6.75 8.11 31.45", "Si 4.81 19.73 31.53", "Si 8.66 19.73 31.57", "Si 4.81 29.45 31.87", "Si 8.66 29.46 31.87", "Si 0.96 15.92 31.97", "Si 4.81 15.91 31.98", "Si 8.66 25.64 32.28", "Si 4.81 25.62 32.30", "Si 0.96 12.09 32.39", "Si 4.81 12.10 32.40", "Si 4.81 21.79 32.69", "Si 8.66 21.80 32.70", "Si 4.81 8.26 32.79", "Si 0.96 8.25 32.81", "Si 4.81 17.97 33.12", "Si 0.96 17.97 33.12", "Si 2.89 29.60 33.22", "Si 6.74 29.60 33.22", "Si 0.96 14.16 33.53", "Si 4.81 14.16 33.56", "Si 2.88 25.78 33.64", "Si 6.75 25.79 33.65", "Si 0.96 10.31 33.95", "Si 4.81 10.32 33.95", "Si 2.89 21.94 34.05", "Si 6.74 21.94 34.05", "Si 6.74 31.66 34.36", "Si 2.89 31.65 34.36", "Si 2.89 18.12 34.47", "Si 6.74 18.12 34.47", "Si 2.89 27.84 34.78", "Si 6.74 27.85 34.80", "Si 2.87 14.31 34.90", "Si 6.76 14.31 34.90", "Si 2.87 24.00 35.19", "Si 6.76 24.01 35.19", "Si 6.74 10.46 35.30", "Si 2.88 10.46 35.30", "Si 2.88 20.17 35.61", "Si 6.74 20.17 35.61", "Si 4.81 31.80 35.71", "Si 8.66 31.80 35.71", "Si 2.87 16.37 36.05", "Si 6.75 16.37 36.05", "Si 4.80 28.00 36.14", "Si 8.67 27.99 36.15", "Si 6.76 12.53 36.44", "Si 2.86 12.53 36.44", "Si 4.81 24.19 36.49", "Si 8.66 24.12 36.59", "Si 2.88 8.68 36.85", "Si 6.74 8.68 36.85", "Si 4.81 20.32 36.96", "Si 8.66 20.31 36.97", "Si 4.80 30.06 37.30", "Si 8.68 30.05 37.30", "Si 4.81 16.50 37.37", "Si 0.96 16.55 37.45", "Si 4.81 26.22 37.68", "Si 8.66 26.21 37.69", "Si 4.81 12.70 37.74", "Si 0.96 12.65 37.84", "Si 4.81 22.42 38.01", "Si 8.66 22.33 38.17", "Si 4.81 8.81 38.19", "Si 0.96 8.82 38.21", "Si 4.81 18.55 38.53", "Si 6.74 30.18 38.62", "Si 0.96 18.64 38.63", "Si 2.89 30.24 38.69", "Si 4.81 14.74 38.93", "Si 0.96 14.74 38.95", "Si 6.73 26.35 39.04", "Si 2.89 26.36 39.04", "Si 4.81 10.91 39.23", "Si 0.96 10.83 39.39", "Si 2.95 22.50 39.44", "Si 6.67 22.50 39.44", "Si 6.74 32.23 39.77", "Si 2.89 32.33 39.87", "Si 2.94 18.76 39.95", "Si 6.68 18.76 39.95", "Si 6.73 28.42 40.19", "Si 2.89 28.43 40.19", "Si 2.89 14.89 40.29", "Si 6.73 14.89 40.29", "Si 2.90 24.56 40.55", "Si 6.72 24.55 40.55", "Si 2.95 10.99 40.65", "Si 6.67 10.99 40.65", "Si 3.58 20.82 41.00", "Si 6.05 20.81 41.00", "Si 4.86 32.45 41.20", "Si 8.61 32.44 41.20", "Si 2.90 16.95 41.46", "Si 6.73 16.95 41.46", "Si 8.66 28.56 41.54", "Si 4.81 28.57 41.54", "Si 2.90 13.04 41.75", "Si 6.72 13.04 41.75", "Si 8.66 24.65 41.87", "Si 4.81 24.67 41.91", "Si 3.58 9.33 42.24", "Si 6.05 9.33 42.24", "Si 8.65 30.63 42.70", "Si 4.82 30.64 42.70", "Si 0.96 17.01 42.79", "Si 4.81 17.01 42.81", "Si 8.66 26.70 42.99", "Si 4.81 26.73 43.01"]}, "notes_on_the_results": {"doubts": ["Few or none of the search's random starts led straight to this form, so a lower one may well exist.", "In r²SCAN, HSE06 and PBEsol the cleaved cell is spin-polarised."]}, "run_times": ["search for the boundary's low forms, on Tersoff's potential for silicon (in LAMMPS) and the learned potential PET-MAD: 2,042 s on 16 vCPUs (AMD EPYC).", "search for the boundary's low forms, on Kumagai's potential for silicon (in LAMMPS) and the learned potential PET-MAD: 2,020 s on 16 vCPUs (AMD EPYC).", "r²SCAN relaxation of the bulk, in our DFT code (2 atoms): 4 s on 16 vCPUs (AMD EPYC).", "r²SCAN relaxation of one form of the boundary, with single points of it and of the perfect crystal, in our DFT code, 3 runs (198 to 206 atoms): 323 to 610 s each on 16 vCPUs (AMD EPYC, AMD EPYC 9755, Intel Xeon).", "r²SCAN relaxation of one form of the boundary, with single points of it and of the perfect crystal, in our DFT code (412 atoms): 29 s on one H100.", "r²SCAN single points of the bicrystal and the perfect crystal, in our DFT code, 2 runs (206 to 412 atoms): 37 to 40 s each on one H100.", "search for the weakest cut, on the learned potential PET-MAD (412 atoms): 431 s on 16 vCPUs (AMD EPYC).", "r²SCAN relaxation and single point of the cleaved cell, in our DFT code, 2 runs (412 atoms): 332 to 422 s each on one H100.", "search for the weakest cut, by annealing on broken bonds and then on the learned potential PET-MAD (412 atoms): 2,259 s on 16 vCPUs (AMD EPYC 9755).", "HSE06 relaxation of the bulk, in our DFT code (2 atoms): 17 s on 16 vCPUs (AMD EPYC).", "HSE06 single points of the bicrystal and the perfect crystal, in our DFT code (412 atoms): 118 s on one H100.", "HSE06 single point of the cleaved cell, in our DFT code (412 atoms): 235 s on one H100.", "PBEsol relaxation of the bulk, in our DFT code (2 atoms): 4 s on 16 vCPUs (AMD EPYC).", "PBEsol single points of the bicrystal and the perfect crystal, in our DFT code (412 atoms): 26 s on one H100.", "PBEsol single point of the cleaved cell, in our DFT code (412 atoms): 61 s on one H100.", "r²SCAN single points of the bicrystal and the perfect crystal, in our DFT code (202 atoms): 1,077 s on 32 vCPUs (Intel Xeon).", "search for the perfect crystal's weakest flat cut, on the learned potential PET-MAD (24 atoms): 53 s on 8 vCPUs (AMD EPYC).", "r²SCAN relaxation and single point of the cleaved cell, in our DFT code (24 atoms): 320 s on 8 vCPUs (Intel Xeon).", "r²SCAN relaxation and single point of the cleaved cell, in our DFT code (68 atoms): 1,352 s on 16 vCPUs (Intel Xeon)."]}